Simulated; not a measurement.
{"property": "ideal shear strength", "host": "NbAl3", "host_structure": "D0₂₂", "load": "shear on (1 1 0) along [1 -1 1]", "series": ["Ideal strengths of D0₂₂ NbAl3", "The ideal strength of D0₂₂ crystals in shear on (1 1 0) along [1 -1 1]"], "definition": "The crystal's (1 1 0) planes, whose normal is z, are sheared evenly towards [1 -1 1], which is x, with its atoms and the other five stresses relaxed. The ideal strength is the first peak of the true stress against the engineering strain, along a path that keeps the cell's periodicity and the symmetry that the load leaves. It is an upper bound for a crystal with no defects, and real ones usually fail far below it.", "method": "r²SCAN, PBEsol and RPBE each relaxed the crystal and followed its own path, in VASP 6.6.1 (a patched build), in a cell of 4 atoms with 3,087 k-points and Methfessel–Paxton smearing of 0.2 eV. All values are from plane waves to 600 eV and the PAW datasets Nb_sv_GW and Al. Stresses were corrected for the basis's Pulay stress. An optimiser of ours relaxed whatever the load's symmetry leaves free, until what was left should change the stress by about 1% or 0.02 GPa, though a point, even the peak, can be some 6% high where the crystal is about to give way. The highest point was then nudged, within that symmetry, and relaxed again more tightly. A fall of under 2% or 0.12 GPa isn't counted as a peak. The peak is the highest calculated point, so its strain can be off by half a step, and its stress can be about 2% low. The runs had no spin, and at the highest stress a start from parallel moments found no lower state. r²SCAN's path was tested near its highest stress, and further back if it was unstable there. The test took the phonons by finite displacements (Phonopy), at the 6 wavevectors of a supercell of 24 atoms with 160 k-points, and long waves in every direction from the elastic constants under that stress. It misses instabilities at other wavevectors, and any that has healed by that strain. Wavevectors are in the conventional cell's reciprocal vectors. There is no spin–orbit coupling, zero-point motion or temperature.", "known_errors": "On the cases calculated so far, the main method missed its check against published measurements, most of them taken from abstracts or at second hand: a crystal's lowest limit in shear differed from the stress at an indenter's first pop-in by 38% (1.9 GPa) at the median of 22 crystals, and was the higher in 12, and the order was right in 83% of the pairs whose measurements differ by over 30%. In a sample of cases, a finer k-mesh with less smearing moved most peaks by under 1%, but several metals' by up to 7%. Where a curve pauses, the mesh can also decide whether that pause counts as the first peak, and so change the value severalfold. Single points in a second code, our DFT code, on the same structures gave most peak stresses within 2%, and all over 1 GPa within 6%. A metal's first slope is less certain than its peak. ", "peak_stress_GPa": {"r2SCAN": 16.6, "PBEsol": 14.9, "RPBE": 13.8}, "agreement": "The methods span 2.8 GPa, or 19% of their mean size.", "strain_at_the_peak_percent": {"r2SCAN": 23.3, "PBEsol": 21.0, "RPBE": 22.5}, "how_the_path_ends": {"r2SCAN, PBEsol and RPBE": "The stress passes through a smooth peak."}, "earlier_instability": "In r²SCAN no tested phonon or long wave is clearly unstable at a strain of 21.0%, where the stress is 98% of its highest.", "peak_stress_over_modulus_under_this_load_r2SCAN": 0.159, "unstrained_crystal": {"space_group": "I4/mmm (139)", "conventional_cell_to_which_the_indices_refer": {"r2SCAN": {"a_ang": 3.832, "c_ang": 8.572}, "PBEsol": {"a_ang": 3.825, "c_ang": 8.571}, "RPBE": {"a_ang": 3.874, "c_ang": 8.68}}, "modulus_under_this_load_from_the_elastic_constants_r2SCAN_GPa": 104, "the_same_from_a_parabola_through_the_path's_first_three_points_r2SCAN_GPa": 105, "structure_r2SCAN": {"cell_ang": [[2.175, -4.581, 0.0], [5.071, 0.0, 0.0], [-3.623, 2.29, 2.71]], "atoms_ang": ["Nb 0.000 0.000 0.000", "Al 3.623 -2.290 0.000", "Al 1.087 -2.290 1.355", "Al 2.535 0.000 1.355"]}}, "path_r2SCAN": {"columns": ["strain_percent", "stress_GPa", "energy_meV_per_atom", "volume_change_percent", "strain_along_z_percent", "the_Nb–Al_bond_that_stretches_most_ang"], "rows": ["0.0 | 0.0 | 0.0 | 0.0 | 0.0 | 2.875", "1.4 | 1.46 | 1.0 | 0.0 | 0.0 | 2.893", "3.5 | 3.63 | 6.3 | 0.1 | 0.0 | 2.923", "7.0 | 7.12 | 24.7 | 0.3 | 0.1 | 2.976", "10.5 | 10.4 | 54.7 | 0.6 | 0.1 | 3.034", "14.0 | 13.2 | 94.6 | 1.2 | 0.2 | 3.097", "17.5 | 15.2 | 142.2 | 1.8 | 0.3 | 3.166", "21.0 | 16.3 | 193.9 | 2.5 | 0.3 | 3.243", "23.3 | 16.6 | 228.3 | 3.0 | 0.3 | 3.294", "24.5 | 16.6 | 247.2 | 3.3 | 0.2 | 3.323", "26.2 | 16.1 | 273.0 | 3.6 | 0.0 | 3.363", "28.0 | 14.5 | 296.1 | 3.8 | -0.4 | 3.406"]}, "tests_of_stability_r2SCAN": {"columns": ["strain_percent", "lowest_phonon", "stiffness_of_the_softest_long_wave_GPa"], "rows": ["21.0 | 0.34i THz at q = (0.333, -0.333, 0.667) | 1.1"]}, "path_PBEsol_strain_percent_and_stress_GPa": "0.0 0.0; 1.4 1.38; 3.5 3.42; 7.0 6.72; 10.5 9.74; 14.0 12.3; 17.5 14.1; 21.0 14.9; 24.5 14.7; 28.0 2.48", "path_RPBE_strain_percent_and_stress_GPa": "0.0 0.0; 1.4 1.27; 3.5 3.16; 7.0 6.19; 10.5 8.97; 14.0 11.3; 17.5 12.9; 21.0 13.7; 22.5 13.8; 24.5 13.6; 28.0 2.14", "at_the_highest_stress_r2SCAN": {"space_group": "P-1 (2)", "stresses_xx_yy_zz_yz_xz_xy_GPa_tension_positive": [0.0, -0.01, 0.0, 0.0, 16.6, 0.01], "bonds_in_the_cell_with_their_lengths_unstrained_and_here_ang": ["2 Nb–Al: 2.87 to 3.29", "2 Al–Al: 2.87 to 3.22", "1 Al–Al: 2.71 to 2.84", "2 Al–Al: 2.87 to 2.96", "2 Nb–Al: 2.71 to 2.79", "1 Al–Al: 2.71 to 2.77", "2 Nb–Al: 2.87 to 2.93", "4 more sets", "2 Nb–Al: 2.87 to 2.82", "2 Al–Al: 2.87 to 2.72", "2 Nb–Al: 2.87 to 2.68"], "structure": {"cell_ang": [[2.26, -4.512, 0.0], [5.289, 0.0, 0.0], [-3.144, 2.418, 2.717]], "atoms_ang": ["Nb 0.000 0.000 0.000", "Al 3.774 -2.256 0.000", "Al 1.412 -2.183 1.345", "Al 2.993 0.089 1.372"]}}, "run_times": ["r²SCAN relaxation of the crystal, in VASP (4 atoms): 722 s on 16 vCPUs (Intel Xeon).", "r²SCAN relaxations along the path, in VASP, 6 runs (4 atoms): 1,367 to 1,999 s each on 16 vCPUs (AMD EPYC).", "r²SCAN single point at the peak, and a trial of moments, in VASP (4 atoms): 1,688 s on 16 vCPUs (AMD EPYC).", "r²SCAN phonons and stiffness of the unstrained crystal, in VASP (32 atoms): 5,126 s on 32 vCPUs (AMD EPYC).", "r²SCAN phonons and stiffness of the strained crystal, in VASP (24 atoms): 7,758 s on 32 vCPUs (AMD EPYC).", "PBEsol relaxation of the crystal, in VASP (4 atoms): 96 s on 16 vCPUs (AMD EPYC).", "PBEsol relaxations along the path, in VASP, 2 runs (4 atoms): 406 to 2,131 s each on 16 vCPUs (AMD EPYC, Intel Xeon).", "RPBE relaxation of the crystal, in VASP (4 atoms): 73 s on 16 vCPUs (AMD EPYC).", "RPBE relaxations along the path, in VASP, 3 runs (4 atoms): 400 to 2,074 s each on 16 vCPUs (AMD EPYC)."]}